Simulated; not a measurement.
{"property": "how strain changes a point defect's energies", "host": "monoclinic ZrO2", "formula": "ZrO2", "defect": "C on a site of O", "symbol": "C_O", "method": "Plane-wave PAW DFT, in a supercell of 144 sites with one k-point away from Γ, Gaussian smearing of 0.01 eV and no symmetry, at 0 K and without vibrations, dispersion or spin–orbit coupling. Each charge starts from its own lowest site, structure and spin, which a search of many sites, rebonded shapes and random moves had found in r²SCAN and HSE06, without strain and with an older build. HSE06 relaxed the atoms to 0.005 eV/Å without strain, and to 0.01 at each strain of the series. DD-r²SCAN and r²SCAN each moved the atoms again, without strain. Each method has its own lattice and elastic constants, and its cutoff's middle is 510 eV in HSE06, 570 eV in DD-r²SCAN and 570 eV in r²SCAN. DD-r²SCAN is a dielectric-dependent global hybrid on r²SCAN, whose 20.6% of exact exchange is the inverse of r²SCAN's optical permittivity. Each relaxed cell was searched for lower electronic states, with an open shell's net spin held. A strained one starts from the unstrained structure and magnetic order, so another form may come lower under strain. Dipoles come from the stress less the perfect supercell's, averaged over the defect's own symmetry. Charged formation energies have Kumagai and Oba's correction, with r²SCAN's static permittivity and its slope in the strain. Their dipoles take the band edge's own slope, in place of the program's estimated offset.", "known_error": "Against measurements, and as a share of their mean size, HSE06 missed the volumes of 12 dopants in Si, Ge, GaAs and diamond by 20% on average, the pressure shifts of 16 levels in Si, Ge, GaAs and InP by 19%, and the traceless dipoles of 6 defects in Si and diamond by 26%, with every clear sign right. Most of those levels' shifts are largely the band's own. No other host was checked, and so no oxide or nitride.", "definitions": "Strain and stress are positive in tension. The conventional cell's a lies along x and its b in the plane of x and y, and tensors are listed as xx, yy, zz, yz, xz and xy. The elastic dipole is minus the formation energy's slope in the strain, with the atoms' chemical potentials fixed. The relaxation volume is that energy's slope in the pressure, where 1 Å³ is 6.24 meV/GPa. It's the crystal's change of volume at a fixed number of sites. An atom's listed neighbours are only its nearest, and may leave out bonds that are over about a tenth longer. A charged defect's values depend on where its electrons go, and have the Fermi level tied to the valence band's top unless they name the conduction band. Where a strain splits either edge, dipoles and slopes take its mean, while the series takes the highest valence state and the lowest conduction one. Under biaxial strain the crystal is a film on the named plane with a free face, and under uniaxial stress a bar along the named direction with free sides, both by linear elasticity. The values hold only for the printed form and its copies under the host's symmetry. Any form on an unlike site or along an unlike bond wasn't strained, though it can lie close in energy and have slopes of the other sign.", "notes": ["By the search it can also take the charge +4 and +6, at which it wasn't strained.", "All the methods share a supercell and k-point that needn't have the host's symmetry. Where an unpaired electron has nearly equal orbitals to choose from, that can pick one or turn the dipole."], "host_crystal": {"space_group": "P2_1/c", "a_b_c_Å": {"HSE06": [5.15, 5.197, 5.323], "DD-r²SCAN": [5.135, 5.199, 5.305], "r²SCAN": [5.153, 5.225, 5.33]}, "β_in_HSE06_degrees": 99.6, "volume_per_atom_Å3": {"HSE06": 11.71, "DD-r²SCAN": 11.65, "r²SCAN": 11.8}, "bulk_modulus_GPa": {"HSE06": 203, "DD-r²SCAN": 185, "r²SCAN": 176}, "elastic_constants_in_HSE06_GPa": {"C11": 344, "C12": 177, "C13": 107, "C15": 45, "C22": 393, "C23": 170, "C25": -6, "C33": 293, "C35": 1, "C44": 87, "C46": -10, "C55": 92, "C66": 130}, "band_gap_eV": {"HSE06": 5.3, "DD-r²SCAN": 6.02, "r²SCAN": 4.15}, "gap_under_pressure_meV_per_GPa": {"HSE06": -3.6, "DD-r²SCAN": 1.9, "r²SCAN": 0.8}, "dipole_to_add_per_unit_charge_for_the_conduction_band_in_HSE06_eV": [0.1, 3.7, -3.5, 0.0, -2.1, 0.0]}, "states": [{"charge": 3, "net_spin_μB": 1, "structure_in_HSE06": {"point_group_within_0.04_Å": "1", "in_words": "One C lies between the sites, with 2 O at 1.37 to 1.38 Å and 1 Zr at 2.32 Å. A site of O, which in the perfect crystal has 3 neighbours at a mean 2.08 Å, is empty, with 3 Zr at 2.16 to 2.24 Å from its middle. The host's other largest moves are O by 0.96 Å and O by 0.89 Å. The largest moments, in μB, are 0.40 on C, 0.14 on Zr, 0.12 on O and 0.10 on O.", "nearest_atoms_Å": ["C -0.23 0.42 0.16", "O -0.42 1.58 -0.56", "O -0.18 0.57 1.52", "Zr -1.57 -1.56 -0.49", "Zr 1.09 -1.24 1.71", "Zr 1.70 1.08 -0.94"]}, "Bader_charges_and_volumes_in_HSE06": "C +0.55 e and 8.7 Å³; the perfect host's O -1.36 e and 12.7 Å³; the perfect host's Zr +2.73 e and 9.8 Å³", "elastic_dipole_eV": {"HSE06": [-1.6, 5.9, 1.2, 3.6, 3.4, -0.9], "DD-r²SCAN": [-3.6, 5.5, -3.2, 3.4, 3.9, -0.7], "r²SCAN": [-2.7, 5.5, -2.5, 3.2, 3.6, -0.8]}, "relaxation_volume_Å3": {"HSE06": 0.1, "DD-r²SCAN": -3.9, "r²SCAN": -3.2}, "relaxation_volume_with_the_Fermi_level_at_the_conduction_band_Å3": {"HSE06": -1.7, "DD-r²SCAN": -3.0, "r²SCAN": -2.8}, "slopes_of_the_formation_energy": {"meV_per_%_of_biaxial_strain": {"(0 0 1)": {"HSE06": -17, "DD-r²SCAN": -37, "r²SCAN": -40}}, "meV_per_%_of_strain_under_uniaxial_stress": {"[1 0 0]": {"HSE06": 58, "DD-r²SCAN": 81, "r²SCAN": 70}}}}, {"charge": -2, "net_spin_μB": 0, "structure_in_HSE06": {"point_group_within_0.1_Å": "1", "in_words": "One C has 4 Zr at 2.11 to 2.16 Å, and lies on a site of O, which in the perfect crystal has 4 neighbours at a mean 2.21 Å.", "nearest_atoms_Å": ["C 0.00 0.00 0.00", "Zr 0.63 1.45 1.41", "Zr 1.04 -1.48 -1.14", "Zr -1.53 -1.08 0.98", "Zr -1.09 1.01 -1.57"]}, "Bader_charges_and_volumes_in_HSE06": "C -1.87 e and 14.9 Å³", "elastic_dipole_eV": {"HSE06": [14.7, 6.9, 3.7, 0.5, -0.8, -0.4], "DD-r²SCAN": [16.9, 6.9, 7.7, 0.5, -1.3, -0.4], "r²SCAN": [15.9, 6.4, 7.0, 0.4, -1.1, -0.4]}, "relaxation_volume_Å3": {"HSE06": 6.9, "DD-r²SCAN": 10.4, "r²SCAN": 10.1}, "relaxation_volume_with_the_Fermi_level_at_the_conduction_band_Å3": {"HSE06": 8.0, "DD-r²SCAN": 9.8, "r²SCAN": 9.9}, "slopes_of_the_formation_energy": {"meV_per_%_of_biaxial_strain": {"(0 0 1)": {"HSE06": -184, "DD-r²SCAN": -165, "r²SCAN": -156}}, "meV_per_%_of_strain_under_uniaxial_stress": {"[1 0 0]": {"HSE06": -119, "DD-r²SCAN": -143, "r²SCAN": -134}}}}], "levels": [{"transition": "(+3/-2)", "notes": ["These charges' lowest forms are different centres, on unlike sites. So this level and its shifts hold only if the defect can move from one to the other."], "above_the_valence_band_eV": {"HSE06": 2.99, "DD-r²SCAN": 3.36, "r²SCAN": 2.21}, "growth_of_its_distance_from_the_valence_band_meV_per_GPa": {"HSE06": 8, "DD-r²SCAN": 18, "r²SCAN": 17}, "growth_of_its_distance_from_the_conduction_band_meV_per_GPa": {"HSE06": -12, "DD-r²SCAN": -16, "r²SCAN": -16}}], "agreement_of_the_methods": "Each of the defect's volumes and slopes has 3 methods. Of the 10 that aren't close to zero, they differ on the sign of 1 (the volume of the charge +3), and their range is a median 31% of the largest size. They agree on the order of the charges' volumes.", "series_in_HSE06": {"hydrostatic_pressure": {"volume_change_%": [-1.5, 0.0, 1.5], "pressure_GPa": [2.91, 0.0, -3.05], "band_gap_eV": [5.294, 5.296, 5.311], "charge_+3": {"change_in_formation_energy_meV": [-24, 0, -36], "the_same_at_the_conduction_band_meV": [-31, 0, 9], "mean_distance_from_C_to_its_2_nearest_O_Å": [1.376, 1.376, 1.376]}, "charge_-2": {"change_in_formation_energy_meV": [161, 0, -116], "mean_distance_from_C_to_its_4_nearest_Zr_Å": [2.12, 2.13, 2.139]}, "(+3/-2)_between_different_centres_above_the_valence_band_eV": [3.029, 2.991, 2.976]}, "biaxial_strain_on_(0 0 1)": {"strain_%": [-2.0, -1.0, 0.0, 1.0, 2.0], "stress_GPa": [-8.19, -4.09, 0.0, 3.97, 7.74], "volume_change_per_unit_strain": 1.05, "band_gap_eV": [5.553, 5.396, 5.296, 5.226, 5.17], "rise_of_the_valence_top_beyond_its_mean_slope_meV": [-42, -12, 0, -10, -36], "charge_+3": {"change_in_formation_energy_meV": [-83, -18, 0, -51, -165], "the_same_at_the_conduction_band_meV": [687, 281, 0, -261, -544], "mean_distance_from_C_to_its_2_nearest_O_Å": [1.372, 1.374, 1.376, 1.377, 1.377]}, "charge_-2": {"change_in_formation_energy_meV": [441, 204, 0, -166, -301], "mean_distance_from_C_to_its_4_nearest_Zr_Å": [2.121, 2.125, 2.13, 2.134, 2.139]}, "(+3/-2)_between_different_centres_above_the_valence_band_eV": [3.096, 3.036, 2.991, 2.969, 2.964]}, "uniaxial_stress_along_[1 0 0]": {"strain_%": [-1.0, 0.0, 1.0], "stress_GPa": [-2.3, 0.0, 2.43], "volume_change_per_unit_strain": 0.47, "band_gap_eV": [5.296, 5.296, 5.285], "charge_+3": {"change_in_formation_energy_meV": [-59, 0, 45], "the_same_at_the_conduction_band_meV": [-60, 0, 12], "mean_distance_from_C_to_its_2_nearest_O_Å": [1.376, 1.376, 1.376]}, "charge_-2": {"change_in_formation_energy_meV": [124, 0, -116], "mean_distance_from_C_to_its_4_nearest_Zr_Å": [2.129, 2.13, 2.131]}, "(+3/-2)_between_different_centres_above_the_valence_band_eV": [3.028, 2.991, 2.959]}}, "run_times": ["HSE06 relaxation and search for lower states of the perfect supercell, in the DFT code (144 atoms): 37 s on one H200.", "HSE06 relaxation and search for lower states, in the DFT code, 2 runs (144 atoms): 33 to 35 s each on one H200.", "HSE06 relaxations and searches for lower states under strain of the perfect supercell, in the DFT code, 2 runs (144 atoms): 54 to 107 s each on one H100.", "HSE06 relaxations and searches for lower states under strain of the perfect supercell, in the DFT code (144 atoms): 51 s on one H200.", "HSE06 relaxations and searches for lower states under strain, in the DFT code, 2 runs (144 atoms): 196 to 209 s each on one H200.", "DD-r²SCAN relaxation and search for lower states of the perfect supercell, in the DFT code (144 atoms): 49 s on one H200.", "DD-r²SCAN relaxation and search for lower states, in the DFT code, 2 runs (144 atoms): 40 to 46 s each on one H200.", "r²SCAN relaxation and search for lower states of the perfect supercell, in the DFT code (144 atoms): 147 s on 8 vCPUs (AMD EPYC).", "r²SCAN relaxation and search for lower states, in the DFT code, 2 runs (144 atoms): 205 to 233 s each on 8 vCPUs (AMD EPYC)."]}